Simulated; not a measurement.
{"property": "nucleation of a metal on a surface: a small cluster, flat against heaped", "metal": "Au", "atoms": 6, "substrate": "Ti(0001)", "series": ["Au clusters on Ti(0001), by the number of atoms", "Clusters of 6 atoms on Ti(0001), by the metal", "Clusters of 6 Au atoms, by the substrate"], "slab": "The slab was cut from the bulk crystal, and its lowest 32 atoms are held. Its cell has 64 atoms.", "method": "Plane-wave PAW DFT, with a dipole correction, a 3×3 k-mesh and 0.15 eV of Gaussian smearing, from which the energies are extrapolated to none. PBEsol (cutoff 420 eV) chose the structures. r²SCAN+rVV10 (450 eV) and RPBE (420 eV) relaxed those again wherever they give a value, with no wider search. Each of these has its own lattice constant, with r²SCAN+rVV10's c/a. In the DFT code each final energy had a search for lower electronic states with collinear spins, which doesn't try every magnetic order. There is no spin–orbit, zero-point or thermal term, and no vibrations were calculated. The free atom is in each method's lowest state, which needn't be the real atom's.", "search": "The learned potentials PET-MAD-S v1.6.0 and PET-OMat-S v1.0.0 (with D3) relaxed 240 random, grown and altered starts, and any that split or came within 4.3 Å of its periodic image was dropped. PBEsol at 420 eV on a 2×2 k-mesh shifted off Γ began to relax 20 of their low structures, and went on with 8, of which 4 had the full settings. A potential also chose some of the relaxations' steps, but every structure here ends on DFT's own forces (at most 0.06 eV/Å, or 0.08 in the other relaxed methods).", "definitions": "A cluster is heaped if an atom sits on top of others, or stands over 1.2 Å above one and clearly further from the slab, so an upright one counts. Any other is called flat, and can be tilted, puckered or even three-dimensional. Either may be a saddle. One under which a bond of the slab has parted counts apart, as reacted. Reactions, alloying and defects weren't searched for. But for their difference, the energies are of the lower of flat and heaped, and a positive binding is a gain.", "known_errors": "This method missed our own marks against measurements. In r²SCAN+rVV10, dimers' binding on metals had a median error of 47% (0.09 eV; always guessing the measured median gives 34%), too strong in 6 of 14, with the right sign in 10 of 11 changes over 0.1 eV. Lone atoms' binding, nearly all on metals, had a median error of 26% (0.53 eV; always guessing the measured median gives 15%), too strong in 21 of 26, with the right sign in 48 of 62 changes over 0.1 eV. Whether the flat cluster of six is the lower gave the observed wetting in 50 of 59 pairs, and wrongly said 'wets' in 9 and 'does not wet' in 0, while guessing that metals alone are wetted gets 50. No nitride, silica or passivated face was among these. A search of twice the effort from another seed, on 25 random pairs of this sort, ended over 0.1 eV lower for 8 of 129 structures and as much higher for 1 (by at most 1.2 eV, or 11% of that one's binding against free atoms). It found 6 forms that the first hadn't, and missed 3. With a denser mesh (and a metal one layer thicker) or a wider sheet, the binding per atom of 12 clusters of four against free atoms moved by at most 0.09 eV (2%). Heaped less flat moved by at most 0.11 eV (10% of its mean size), but for one case whose new search missed the lowest heap, by 2.0 eV.", "doubts": ["Some of these results are doubtful; see the notes after them."], "energies_eV": {"heaped less flat, for the whole cluster (positive if flat is lower)": {"PBEsol": 1.43, "r²SCAN+rVV10": 1.25, "RPBE": 1.43}, "binding per atom, against lone adatoms": {"PBEsol": -0.03, "r²SCAN+rVV10": 0.12, "RPBE": -0.04}, "binding of the last atom, against a lone adatom": {"PBEsol": -0.07, "r²SCAN+rVV10": 0.14, "RPBE": -0.01}, "energy per atom over the bulk metal": {"PBEsol": -0.93, "r²SCAN+rVV10": -0.73, "RPBE": -1.15}, "binding per atom, against free atoms": {"PBEsol": 4.66, "r²SCAN+rVV10": 4.55, "RPBE": 3.61}, "binding against two clusters, of 4 and 2 atoms": {"PBEsol": -0.08, "r²SCAN+rVV10": 0.19, "RPBE": -0.21}, "binding against two clusters, of 3 and 3 atoms": {"PBEsol": -0.12, "r²SCAN+rVV10": 0.19, "RPBE": -0.1}}, "agreement_on_the_sign": {"heaped less flat, for the whole cluster (positive if flat is lower)": "all 3 methods agree", "binding per atom, against lone adatoms": "too close to tell, as a value is within 0.04 eV of zero"}, "structures_in_PBEsol": {"surface_cell_ang": [[11.6, 0.0], [5.8, 10.05]], "flat": {"shape": "planar", "raised_atoms": 0, "distances_between_neighbours_ang": [2.9, 2.91, 2.95, 2.99, 2.99], "each_atom's_nearest_in_the_slab_ang": ["Ti 2.61, Ti 2.65, Ti 2.67", "Ti 2.61, Ti 2.64, Ti 2.69", "Ti 2.58, Ti 2.62, Ti 2.65", "Ti 2.60, Ti 2.61, Ti 2.64", "Ti 2.63, Ti 2.63, Ti 2.64", "Ti 2.60, Ti 2.63, Ti 2.64"], "heights_over_the_clean_slab's_highest_atom_but_H_ang": [2.01, 2.0, 1.93, 2.0, 2.0, 1.94], "largest_move_of_a_slab_atom_but_H_ang": 0.2, "atoms'_Hirshfeld_moments_muB": [0.0, 0.0, 0.0, 0.0, 0.0, 0.0], "moment_of_the_cell_muB": 11.3, "work_function_eV": 4.15, "binding_within_the_cluster_lifted_off_and_frozen_eV": 7.53, "binding_of_that_frozen_cluster_to_the_slab_eV": 20.43, "distance_to_its_periodic_image_ang": 4.9, "atoms_from_its_middle_ang": ["Au -1.58 2.82 0.03", "Au 1.17 -2.19 0.02", "Au 1.40 3.10 -0.05", "Au 4.07 -2.06 0.02", "Au -1.74 -2.11 0.02", "Au -3.31 0.44 -0.04"], "nearest_slab_atoms_ang": ["Ti 2.78 3.83 -2.11", "Ti 2.67 -1.20 -1.98", "Ti -4.71 1.32 -2.05", "Ti -1.71 1.19 -2.00", "Ti 4.16 -3.81 -1.91", "Ti 1.27 -3.84 -2.00", "Ti -0.20 3.83 -1.99", "Ti -1.61 -3.84 -1.96", "Ti -0.27 -1.21 -1.97", "Ti -3.20 -1.30 -2.03", "Ti 5.64 -1.16 -1.90", "Ti 1.18 1.22 -1.90", "Ti -3.14 3.79 -1.90"]}, "heaped": {"shape": "three-dimensional", "raised_atoms": 1, "distances_between_neighbours_ang": [2.77, 2.78, 2.79, 2.79, 2.96, 3.04, 3.13, 3.16, 3.22], "each_atom's_nearest_in_the_slab_ang": ["Ti 2.62, Ti 2.64, Ti 2.67", "Ti 2.55, Ti 2.63, Ti 2.65", "Ti 2.63, Ti 2.63, Ti 2.76", "Ti 4.00", "Ti 2.58, Ti 2.63, Ti 2.70", "Ti 2.58, Ti 2.63, Ti 2.68"], "heights_over_the_clean_slab's_highest_atom_but_H_ang": [2.01, 1.93, 2.04, 3.69, 1.94, 1.97], "largest_move_of_a_slab_atom_but_H_ang": 0.18, "atoms'_Hirshfeld_moments_muB": [0.0, 0.0, 0.0, 0.0, 0.0, 0.0], "moment_of_the_cell_muB": 11.6, "work_function_eV": 4.57, "binding_within_the_cluster_lifted_off_and_frozen_eV": 9.31, "binding_of_that_frozen_cluster_to_the_slab_eV": 17.21, "distance_to_its_periodic_image_ang": 5.4, "atoms_from_its_middle_ang": ["Au 2.24 -0.98 -0.26", "Au -3.48 -2.65 -0.33", "Au -0.91 -1.02 -0.22", "Au 0.67 0.58 1.43", "Au 2.35 1.97 -0.32", "Au -0.87 2.10 -0.29"], "nearest_slab_atoms_ang": ["Ti -2.11 -1.96 -2.37", "Ti -0.69 0.53 -2.33", "Ti 2.19 0.50 -2.43", "Ti -5.10 -1.88 -2.25", "Ti -2.22 3.12 -2.31", "Ti 3.68 3.13 -2.27", "Ti 3.66 -2.02 -2.23", "Ti -3.63 -4.51 -2.22", "Ti 0.74 -1.98 -2.22", "Ti 0.75 3.08 -2.19"]}}, "lone_adatom": {"binding_against_the_free_atom_eV": {"PBEsol": 4.69, "r²SCAN+rVV10": 4.43, "RPBE": 3.64}, "in_PBEsol": {"each_atom's_nearest_in_the_slab_ang": ["Ti 2.60, Ti 2.60, Ti 2.60"], "heights_over_the_clean_slab's_highest_atom_but_H_ang": [1.9], "largest_move_of_a_slab_atom_but_H_ang": 0.09, "atoms'_Hirshfeld_moments_muB": [0.0], "moment_of_the_cell_muB": 14.5, "work_function_eV": 4.42}}, "free_atom's_unpaired_electrons": {"PBEsol": 1.0, "r²SCAN+rVV10": 1.0, "RPBE": 1.0}, "bulk_metal_cohesive_energy_eV": {"PBEsol": 3.73, "r²SCAN+rVV10": 3.82, "RPBE": 2.46}, "clean_slab_in_PBEsol": {"work_function_eV": 4.47}, "other_runs": "Those of the lone adatom, the clean slab and the other references are in this pair's record of two atoms, and each smaller cluster's in its own.", "notes_on_the_results": {"doubts": ["The program questioned the state or energy of the lone adatom in PBEsol (unconfirmed_state), the flat cluster of 5 in PBEsol (unconfirmed_state), the heaped cluster of 5 in PBEsol (unconfirmed_state), the flat cluster in PBEsol (unconfirmed_state), the heaped cluster in PBEsol (unconfirmed_state) and the clean slab in PBEsol (unconfirmed_state).", "The clean slab is magnetic in PBEsol, r²SCAN+rVV10 and RPBE, which may be an artefact, and the energies there include whatever of that magnetism the metal quenches."]}, "run_times": ["search for a cluster's structures on the learned potential PET-MAD-S v1.6.0 (70 atoms): 477 s on 8 vCPUs (Intel Xeon).", "search for a cluster's structures on the learned potential PET-OMat-S v1.0.0 (70 atoms): 296 s on 8 vCPUs (Intel Xeon).", "PBEsol points of a first look at a cluster (first steps chosen on PET-MAD-S v1.6.0, corrected to them), in the DFT code, 10 runs (70 atoms): 197 to 587 s each on 8 vCPUs (AMD EPYC, Intel Xeon).", "PBEsol points of a first look at a cluster (first steps chosen on PET-OMat-S v1.0.0, corrected to them), in the DFT code, 10 runs (70 atoms): 158 to 403 s each on 8 vCPUs (AMD EPYC, Intel Xeon).", "PBEsol points that relax a cluster (first steps chosen on PET-MAD-S v1.6.0, corrected to them), in the DFT code, 5 runs (70 atoms): 232 to 1,067 s each on 8 vCPUs (AMD EPYC, AMD EPYC 9755, Intel Xeon).", "PBEsol points that relax a cluster, with the search for lower states (first steps chosen on PET-MAD-S v1.6.0, corrected to them), in the DFT code, 3 runs (70 atoms): 1,757 to 4,181 s each on 16 vCPUs (AMD EPYC, AMD EPYC 9755, Intel Xeon).", "PBEsol points that relax a cluster, with the search for lower states (first steps chosen on PET-OMat-S v1.0.0, corrected to them), in the DFT code (70 atoms): 4,001 s on 16 vCPUs (AMD EPYC 9755).", "r²SCAN+rVV10 points that relax a cluster, with the search for lower states (first steps chosen on PET-MAD-S v1.6.0, corrected to them), in the DFT code (70 atoms): 678 s on 16 vCPUs (AMD EPYC 9R45).", "RPBE points that relax a cluster, with the search for lower states (first steps chosen on PET-MAD-S v1.6.0, corrected to them), in the DFT code (70 atoms): 1,071 s on 16 vCPUs (Intel Xeon).", "PBEsol single points of a cluster lifted off its slab, with the search for lower states, in the DFT code, 2 runs (6 atoms): 32 to 49 s each on 8 vCPUs (AMD EPYC 9755, Intel Xeon).", "r²SCAN+rVV10 points that relax a cluster, with the search for lower states (first steps chosen on PET-OMat-S v1.0.0, corrected to them), in the DFT code (70 atoms): 1,858 s on 16 vCPUs (AMD EPYC 9755).", "RPBE points that relax a cluster, with the search for lower states (first steps chosen on PET-OMat-S v1.0.0, corrected to them), in the DFT code (70 atoms): 1,248 s on 16 vCPUs (AMD EPYC 9755)."]}